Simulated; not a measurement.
{"formula": "LaNb6Sn6", "space_group": "P6/mmm", "property": "Bader charges", "method": {"name": "r²SCAN, with Bader's analysis of the density", "program": "our DFT code", "known_error": "In our tests on over 100 crystals, our DFT code's and VASP's mean charges of an element differed by 0.01 e in the median, and by about 0.3 e at most, in perchlorates, where our DFT code's match a calculation with all the electrons."}, "notes": ["Sites are numbered by element in the order of the structure's list, and are given only where an element's atoms differ by 0.05 e or more.", "A Bader charge is not an oxidation state: in a salt it's usually smaller, and in an alloy it also counts how the atoms share the space.", "Our own script averages the atoms' charges, and gives any maximum of the density on a bond between two like atoms of a non-metal or metalloid to those atoms.", "Electrons between the atoms, as in an electride, count as an atom's unless the density has a maximum there.", "The values leave out spin–orbit coupling."], "values": {"mean_charges_e": {"La": 1.35, "Nb": 0.48, "Sn": -0.71}, "charges_of_unlike_sites_e": {"Sn1": -0.96, "Sn2": -0.5, "Sn3": -0.66}, "mean_basin_volumes_Å3": {"La": 21.9, "Nb": 17.9, "Sn": 25.7}}, "structure": {"cell": {"a": 5.822, "c": 9.64}, "sites": [["La", "1a", 0, 0, 0], ["Nb", "6i", 0.5, 0, 0.251], ["Sn", "2c", "1/3", "2/3", 0], ["Sn", "2d", "1/3", "2/3", 0.5], ["Sn", "2e", 0, 0, 0.3338]], "relaxed_in": "r²SCAN", "starting_structure": "a guess, made by putting other elements into another crystal's structure, and relaxing or resizing it with learned potentials"}, "ground_state": {"method": "r²SCAN", "program": "our DFT code", "energy_above_hull_meV_per_atom": 0, "magnetic_order": "none"}, "run_times": {"this_property": ["Our DFT code, r²SCAN single point with Bader charges (13 atoms, 405 k-points): 33 s on 4 vCPUs (AMD EPYC)."]}}